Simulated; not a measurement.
{"title": "F dissolved in Ni₂Si, between its sites and at its vacancies", "series": ["F in silicides, at vacancies", "F in silicides, between the sites", "Light impurities in Ni₂Si, at Ni vacancies", "Light impurities in Ni₂Si, at Si vacancies", "Light impurities in Ni₂Si, between the sites"], "method": "Plane-wave PAW DFT in VASP 6.6.1, in a neutral periodic cell of the ideal crystal, of fixed size, with no spin–orbit coupling. The supercells have no spin, though PBEsol tested the guest's main structures for a moment. The learned potentials PET-MAD-S 1.6 and PET-OMAD-S 1.0 proposed structures and shaped the optimiser's steps, and give none of the values. r²SCAN relaxed them with quicker settings: a coarse 2×2×2 k-mesh, a smearing of 0.2 eV, a cutoff of 400 eV, and softer PAW datasets, some with fewer semicore shells. Those also gave the guest's force constants, by central differences with the host held still. Its final energies are single points at 500 eV, with the recommended or harder datasets, on a 6×6×5 mesh in the coarse mesh's density (Harris's energy), extrapolated from a smearing of 0.1 eV to none. For those each structure was given any symmetry that it had within 0.1 Å, and stretched to those datasets' lattice, which was relaxed at 800 eV. r²SCAN+rVV10, PBEsol and RPBE gave single points at those structures on the coarse mesh, stretched to each one's own lattice (for r²SCAN+rVV10 only to first order, by the pressure), and take r²SCAN's correction for the mesh and its force constants. Each relaxed its own gases and elements.", "search": "Each potential relaxed the guest from starts all over the crystal and within 2.8 Å of each vacancy, and shook the lowest forms. Forms with a neighbour of another element in the vacancy, and the guest at that neighbour's site, were also sought. r²SCAN screened the unlike low ones by single points, and relaxed the likeliest. A lower form can be missed, and the guest meets no other defect or guest. Twenty random cases were searched again, harder and from another seed but with the same potentials. They gave no lower interstitial, and one trap that was 0.04 eV lower. ", "definitions": "A solution energy is that of putting one guest atom in the crystal, in the lowest form found, and is positive where that costs energy. It's static unless it has the zero-point energies, of the guest and the gas alone. At a vacancy the guest may take the empty site or lie beside it, and the removed atom joins its own pure element (face-centred cubic Ni; diamond-cubic Si), so those energies are lower in a crystal that is poor in that element, and the sites are not for one equilibrium. A binding energy is that gained when an interstitial guest meets a vacancy that is already there. A solubility is the guests per host atom in equilibrium with 1 bar of each named gas, for an ideal gas and guests that don't meet. Above about −2 it only says how far the guest's activity must fall for the solution to be dilute, and any compound that the guest forms with the host would cap it. Values at a temperature count the guest's own harmonic vibrations and its equivalent places, but not the host's vibrations, expansion, melting or changes of phase, which can be worth a decade or two. A relaxation volume is the defect's swelling of the crystal at a fixed shape: the rise in the cell's pressure times its volume, over the bulk modulus for an even scaling of the perfect crystal. A free crystal's can differ much where the crystal is anisotropic or its atoms shift under pressure, and a small one even in sign. The strain energy is roughly what the even swelling would release, and hasn't been taken off.", "known_errors": "We found no sound measurement for this sort of guest and host, so these values are unchecked. In tests, a still finer mesh moved solution and binding energies by up to 0.07 eV (6%) in eight cases, harder datasets at 600 eV by up to 0.04 eV (1%) in six, and a self-consistent density moved five solution energies by up to 0.03 eV (1%). Seventeen metals' vacancies were within 3% of a second program's. The fine mesh's own correction can be 0.6 eV (20 to 60%), so the other methods, which borrow it, aren't wholly independent. The cell's size wasn't tested. Relaxation volumes come from the coarse mesh, and were up to 12% off for five interstitials, and probably about 20% for copper's vacancy, though one doubtful test gave 50%.", "host": {"name": "Ni₂Si", "structure": "Co₂Si type", "space_group": "Pnma (62)", "r²SCAN lattice constants, Å": [4.942, 3.697, 7.008], "r²SCAN bulk modulus, under a uniform stretch with no relaxation, GPa": 226, "supercell": "96 sites, about 10 Å or more from their images", "formation energy, eV per atom": {"r²SCAN": -0.54, "r²SCAN+rVV10": -0.55, "PBEsol": -0.63, "RPBE": -0.52}, "r²SCAN mean Bader charges, e": {"Ni": -0.29, "Si": 0.57}}, "forms": {"as an interstitial": {"solution energy, eV": {"from F₂ gas": {"static": {"r²SCAN": 1.06, "r²SCAN+rVV10": 1.03, "PBEsol": 1.3, "RPBE": 1.27}, "with zero-point energies": {"r²SCAN": 1.08, "r²SCAN+rVV10": 1.06, "PBEsol": 1.33, "RPBE": 1.3}}, "from HF, leaving H₂": {"static": {"r²SCAN": 3.88, "r²SCAN+rVV10": 3.86, "PBEsol": 4.1, "RPBE": 3.96}, "with zero-point energies": {"r²SCAN": 3.82, "r²SCAN+rVV10": 3.8, "PBEsol": 4.04, "RPBE": 3.91}}}, "agreement": "r²SCAN, r²SCAN+rVV10, PBEsol and RPBE put the static solution energy from F₂ gas from 1.03 to 1.30 eV, a spread of 25% of r²SCAN's value.", "log₁₀ of the solubility in this form": {"under F₂": {"100 °C": {"r²SCAN": -19.0, "r²SCAN+rVV10": -18.7, "PBEsol": -22.3, "RPBE": -21.9}, "400 °C": {"r²SCAN": -12.5, "r²SCAN+rVV10": -12.3, "PBEsol": -14.3, "RPBE": -14.1}, "800 °C": {"r²SCAN": -9.4, "r²SCAN+rVV10": -9.3, "PBEsol": -10.6, "RPBE": -10.4}}, "under HF and H₂": {"100 °C": {"r²SCAN": -56.4, "r²SCAN+rVV10": -56.1, "PBEsol": -59.4, "RPBE": -57.6}, "400 °C": {"r²SCAN": -33.4, "r²SCAN+rVV10": -33.2, "PBEsol": -35.0, "RPBE": -34.1}, "800 °C": {"r²SCAN": -22.6, "r²SCAN+rVV10": -22.5, "PBEsol": -23.7, "RPBE": -23.0}}}, "r²SCAN's lowest form": {"form": "The guest lies 1.3 Å from the nearest site, which is one of Si.", "guest's nearest atoms' distances, Å": {"Si": [1.73], "Ni": [2.04, 2.13, 2.14]}, "guest's Bader charge, e": -0.92, "guest's Bader volume, Å³": 8.2, "quanta of the guest's vibrations, meV": [30, 39, 51], "relaxation volume, Å³": 13.1, "strain energy of the fixed cell, eV": 0.12, "atoms around the guest (x y z from it, Å)": "Si -1.09 -0.90 -1.01; Ni 0.11 -0.91 1.82; Ni 0.60 1.25 -1.61; Ni -1.71 1.16 0.55; Si 1.70 1.15 1.03; Ni 2.19 -0.73 -0.38; Ni 0.52 -2.56 -1.39; Ni -1.34 -2.61 0.45; Ni -1.95 1.05 -2.04; Si 1.36 -2.57 0.83; Si -0.81 2.86 -0.76; Ni 0.10 2.81 1.43; Si -1.14 1.07 2.76; Ni -0.49 -0.76 -3.10; Si 1.75 -0.75 -2.64; Ni -3.16 -0.76 -0.34; Ni -2.40 -0.78 2.11; Ni 2.57 -0.76 2.13"}}, "at the Ni vacancy": {"site": "Ni has 2 kinds of site, and its lowest vacancy found is on the Wyckoff site 4c with or without the guest.", "lone vacancy's formation energy, eV": {"r²SCAN": 1.18, "r²SCAN+rVV10": 1.23, "PBEsol": 1.28, "RPBE": 1.16}, "solution energy, with the making of the vacancy, eV": {"from F₂ gas": {"static": {"r²SCAN": 0.28, "r²SCAN+rVV10": 0.26, "PBEsol": 0.51, "RPBE": 0.53}, "with zero-point energies": {"r²SCAN": 0.3, "r²SCAN+rVV10": 0.28, "PBEsol": 0.53, "RPBE": 0.56}}, "from HF, leaving H₂": {"static": {"r²SCAN": 3.11, "r²SCAN+rVV10": 3.08, "PBEsol": 3.31, "RPBE": 3.23}, "with zero-point energies": {"r²SCAN": 3.05, "r²SCAN+rVV10": 3.02, "PBEsol": 3.25, "RPBE": 3.17}}}, "binding energy, eV": {"static": {"r²SCAN": 1.96, "r²SCAN+rVV10": 2.01, "PBEsol": 2.07, "RPBE": 1.9}, "with zero-point energies": {"r²SCAN": 1.96, "r²SCAN+rVV10": 2.01, "PBEsol": 2.08, "RPBE": 1.91}}, "agreement": "r²SCAN, r²SCAN+rVV10, PBEsol and RPBE put the static binding energy from 1.90 to 2.07 eV, a spread of 9% of r²SCAN's value.", "log₁₀ of the vacancies per host atom that would trap half of the guests": {"100 °C": {"r²SCAN": -26.8, "r²SCAN+rVV10": -27.5, "PBEsol": -28.4, "RPBE": -26.1}, "400 °C": {"r²SCAN": -15.1, "r²SCAN+rVV10": -15.4, "PBEsol": -15.9, "RPBE": -14.6}, "800 °C": {"r²SCAN": -9.6, "r²SCAN+rVV10": -9.8, "PBEsol": -10.1, "RPBE": -9.3}}, "in r²SCAN": {"form": "The guest is on a site of Ni, 0.68 Å from its centre.", "guest's nearest atoms' distances, Å": {"Si": [1.7]}, "guest's Bader charge, e": -0.92, "guest's Bader volume, Å³": 9.1, "quanta of the guest's vibrations, meV": [22, 28, 58], "relaxation volume, Å³": 3.6, "strain energy of the fixed cell, eV": 0.01, "atoms around the guest (x y z from it, Å)": "Si -0.09 0.00 1.70; Ni 1.33 1.94 0.30; Ni 1.33 -1.94 0.30; Si -2.51 0.00 -0.35; Ni -1.25 2.01 1.06; Ni -1.25 -2.01 1.06; Si 2.65 0.00 -0.28; Si 0.42 -1.84 -1.91; Si 0.42 1.84 -1.91; Ni 2.26 0.00 1.96; Ni 1.72 0.00 -2.50; Ni -1.86 -1.87 -1.49; Ni -1.86 1.87 -1.49; Ni -0.73 0.00 -3.03; Ni -2.52 0.00 1.95; Ni 0.65 1.84 2.79; Ni 0.65 -1.84 2.79"}}, "at the Si vacancy": {"lone vacancy's formation energy, eV": {"r²SCAN": 2.07, "r²SCAN+rVV10": 2.19, "PBEsol": 2.38, "RPBE": 1.83}, "solution energy, with the making of the vacancy, eV": {"from F₂ gas": {"static": {"r²SCAN": 1.05, "r²SCAN+rVV10": 1.05, "PBEsol": 1.5, "RPBE": 1.22}, "with zero-point energies": {"r²SCAN": 1.04, "r²SCAN+rVV10": 1.05, "PBEsol": 1.49, "RPBE": 1.22}}, "from HF, leaving H₂": {"static": {"r²SCAN": 3.87, "r²SCAN+rVV10": 3.87, "PBEsol": 4.3, "RPBE": 3.92}, "with zero-point energies": {"r²SCAN": 3.78, "r²SCAN+rVV10": 3.79, "PBEsol": 4.21, "RPBE": 3.84}}}, "binding energy, eV": {"static": {"r²SCAN": 2.08, "r²SCAN+rVV10": 2.17, "PBEsol": 2.18, "RPBE": 1.87}, "with zero-point energies": {"r²SCAN": 2.11, "r²SCAN+rVV10": 2.2, "PBEsol": 2.21, "RPBE": 1.91}}, "agreement": "r²SCAN, r²SCAN+rVV10, PBEsol and RPBE put the static binding energy from 1.87 to 2.18 eV, a spread of 15% of r²SCAN's value.", "log₁₀ of the vacancies per host atom that would trap half of the guests": {"100 °C": {"r²SCAN": -29.4, "r²SCAN+rVV10": -30.7, "PBEsol": -30.8, "RPBE": -26.7}, "400 °C": {"r²SCAN": -16.9, "r²SCAN+rVV10": -17.6, "PBEsol": -17.6, "RPBE": -15.4}, "800 °C": {"r²SCAN": -11.1, "r²SCAN+rVV10": -11.5, "PBEsol": -11.6, "RPBE": -10.1}}, "in r²SCAN": {"form": "The guest is on a site of Si, 0.17 Å from its centre.", "guest's nearest atoms' distances, Å": {"Ni": [2.26, 2.26, 2.26, 2.27, 2.47, 2.47, 2.54, 2.54, 2.63, 2.9]}, "guest's Bader charge, e": -0.75, "guest's Bader volume, Å³": 9.1, "quanta of the guest's vibrations, meV": [11, 16, 25], "relaxation volume, Å³": -0.4, "strain energy of the fixed cell, eV": 0.0, "atoms around the guest (x y z from it, Å)": "Ni -0.29 0.00 -2.24; Ni 0.38 1.83 1.28; Ni 0.38 -1.83 1.28; Ni 2.23 0.00 0.42; Ni -1.45 -1.89 -0.63; Ni -1.45 1.89 -0.63; Ni 1.09 -1.93 -1.24; Ni 1.09 1.93 -1.24; Ni -1.02 0.00 2.43; Ni -2.87 0.00 0.43; Si 2.27 0.00 -1.87; Si -2.55 0.00 -1.82; Ni 1.49 0.00 2.91; Si -2.18 -1.82 1.63; Si -2.18 1.82 1.63"}}}, "run_times": ["a perfect crystal, relaxed in r²SCAN in VASP, 4 runs (1 to 12 atoms): 64 to 1,853 s each on 32 vCPUs (AMD EPYC, Intel Xeon).", "a perfect crystal, relaxed in PBEsol in VASP, 3 runs (1 to 12 atoms): 35 to 659 s each on 32 vCPUs (AMD EPYC, Intel Xeon).", "a perfect crystal, relaxed in RPBE in VASP, 3 runs (1 to 12 atoms): 33 to 1,436 s each on 32 vCPUs (AMD EPYC, Intel Xeon).", "a perfect crystal, relaxed in r²SCAN+rVV10 in VASP, 3 runs (1 to 12 atoms): 77 to 718 s each on 32 vCPUs (AMD EPYC, Intel Xeon).", "a reference gas, relaxed in r²SCAN in VASP, with its vibrations, 3 runs (2 atoms): 197 to 355 s each on 16 vCPUs (AMD EPYC, Intel Xeon).", "a reference gas, relaxed in PBEsol in VASP, with its vibrations, 3 runs (2 atoms): 142 to 195 s each on 16 vCPUs (AMD EPYC, Intel Xeon).", "a reference gas, relaxed in RPBE in VASP, with its vibrations, 3 runs (2 atoms): 90 to 153 s each on 16 vCPUs (AMD EPYC).", "a reference gas, relaxed in r²SCAN+rVV10 in VASP, with its vibrations, 3 runs (2 atoms): 550 to 829 s each on 16 vCPUs (AMD EPYC).", "single points in r²SCAN and r²SCAN+rVV10 in VASP, with Bader charges by critic2, and r²SCAN's levels on the fine mesh, 11 runs (95 to 97 atoms): 2,803 to 6,410 s each on 32 vCPUs (AMD EPYC, Intel Xeon).", "a PBEsol single point in VASP, on the coarse mesh, 11 runs (95 to 97 atoms): 372 to 655 s each on 16 vCPUs (AMD EPYC, Intel Xeon).", "a RPBE single point in VASP, on the coarse mesh, 11 runs (95 to 97 atoms): 431 to 768 s each on 16 vCPUs (AMD EPYC, Intel Xeon).", "a search for forms and paths with the learned potential PET-MAD-S 1.6, which only proposes structures (97 atoms): 1,479 s on 8 vCPUs (AMD EPYC).", "a search for forms and paths with the learned potential PET-OMAD-S 1.0, which only proposes structures (97 atoms): 618 s on 8 vCPUs (AMD EPYC).", "the choice of the next runs, with any further paths from the learned potential PET-MAD-S 1.6, 7 runs: 2 to 307 s each on 4 vCPUs (AMD EPYC, Intel Xeon).", "a r²SCAN single point in VASP, to screen a proposed structure, 75 runs (95 to 97 atoms): 400 to 2,359 s each on 16 vCPUs (AMD EPYC, Intel Xeon).", "a r²SCAN relaxation in VASP, with the guest's force constants, 8 runs (96 to 97 atoms): 1,626 to 5,966 s each on 32 vCPUs (AMD EPYC, Intel Xeon).", "a r²SCAN search for a saddle in VASP, with the guest's force constants and a descent to its ends, 6 runs (97 atoms): 1,888 to 8,493 s each on 32 vCPUs (AMD EPYC).", "a r²SCAN search for a saddle in VASP, from an elastic band, with the guest's force constants and a descent to its ends (97 atoms): 7,584 s on 32 vCPUs (Intel Xeon).", "PBEsol single points in VASP, with and without spin, 4 runs (96 to 97 atoms): 940 to 1,407 s each on 16 vCPUs (AMD EPYC, Intel Xeon).", "a search for single sites' forms with the learned potential PET-MAD-S 1.6, which only proposes structures, 2 runs (95 atoms): 333 to 685 s each on 4 vCPUs (AMD EPYC).", "a search for single sites' forms with the learned potential PET-OMat-S 1.0, which only proposes structures, 2 runs (95 atoms): 196 to 494 s each on 4 vCPUs (AMD EPYC).", "a r²SCAN relaxation in VASP, 4 runs (95 atoms): 581 to 1,068 s each on 32 vCPUs (AMD EPYC, Intel Xeon).", "a search for the guest's forms at a vacancy with the learned potential PET-MAD-S 1.6, which only proposes structures, 4 runs (96 atoms): 244 to 488 s each on 8 vCPUs (AMD EPYC, Intel Xeon).", "a search for the guest's forms at a vacancy with the learned potential PET-OMAD-S 1.0, which only proposes structures, 2 runs (96 atoms): 241 to 428 s each on 8 vCPUs (AMD EPYC)."]}